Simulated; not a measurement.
{"formula": "AcCrPoO6", "space_group": "P-31c", "property": "magnetic ground state among collinear orders", "method": {"name": "r²SCAN", "program": "dft", "known_error": "On insulators without a U in our tests, it told rightly whether a magnet has a net moment or is an antiferromagnet in 124 of 135, missed measured ordered moments by 0.4 μB on average, and gave an order to 9 of 22 that really have none."}, "notes": ["The moments are spins alone, and a site's is that within a sphere whose radius is about 0.4 of its atom's shortest bond.", "The values with spin–orbit coupling rest on a further run, with no atom moved and the spins started along c. All the others leave it out.", "Nearly all the compounds of Po from which the hull is built are copies of like elements' compounds, so a missing competing phase is likelier than usual."], "caution": "Some of these results are doubtful; see the notes after them.", "structure": {"cell": {"a": 5.327, "c": 10.792}, "sites": [["Cr", "2c", "1/3", "2/3", 0.25], ["Ac", "2b", 0, 0, 0], ["Po", "2d", "2/3", "1/3", 0.25], ["O", "12i", -0.0163, 0.3649, 0.6462]], "relaxed_in": "r²SCAN", "starting_structure": "a guess, made by putting other elements into another crystal's structure, with its cell estimated from like compounds, by learned potentials and a fit to DFT's volumes"}, "values": {"magnetic_order": "antiferromagnetic", "kind_of_order_is_decided_in_this_method": true, "net_moment_μB_per_formula_unit": 0.0, "site_moments_μB": {"Cr": [2.16, -2.16]}, "with_spin_orbit": {"sizes_of_spin_moments_μB": {"Cr": 2.17}}, "without_it_on_the_same_k_points": {"sizes_of_spin_moments_μB": {"Cr": 2.16}}, "list_of_orders": [{"order": "the ground state's order (spins opposed in 2/3 of the Cr–Cr pairs at 5.32 Å and 2/3 at 6.22 Å)", "energy_meV_per_magnetic_atom": -59}, {"order": "spins opposed in 2/3 of the Cr–Cr pairs at 5.32 Å and half at 6.22 Å", "energy_meV_per_magnetic_atom": -59}, {"order": "spins opposed in 2/3 of the Cr–Cr pairs at 5.32 Å and 1/3 at 6.22 Å", "energy_meV_per_magnetic_atom": -58}, {"order": "spins opposed in none of the Cr–Cr pairs at 5.32 Å and all at 6.22 Å", "energy_meV_per_magnetic_atom": -0.2}, {"order": "parallel spins", "energy_meV_per_magnetic_atom": 0}]}, "ground_state": {"method": "r²SCAN", "program": "dft", "energy_above_hull_meV_per_atom": 143}, "notes_on_the_results": {"notes": ["By their coarse meshes of k-points, the list's energies can be several meV off.", "Spins are opposed in 2/3 of the Cr–Cr pairs at 5.33 Å and in 2/3 at 6.21 Å. The spins form alternating (110) layers, 2.7 Å apart.", "This is the lowest state found from seven collinear starts. The list's distances and energies, per Cr, are from rougher runs with fewer k-points, on the structure relaxed from parallel spins. With the two compared states relaxed and with the full k-points, this state lies 69 meV per Cr below parallel spins. The list leaves out further states, from −0.1 up.", "By our own fit to the orders' energies, the Cr–Cr pairs at 5.32 Å favour opposed spins, yet this order has 1/3 of them parallel. So a non-collinear order, which this search leaves out, is likely to be lower.", "The ground state's band edges weren't searched for again with spin–orbit coupling, so its gap with that may be too wide.", "Without a U, the gap in r²SCAN of a compound with moments on an open d shell can be several times too narrow."]}}